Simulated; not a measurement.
{"series": "On CoCl₂(10-14), one Co atom takes one CO after another", "what_changes": "their number", "about": "These values are gathered from the members' own records, and the series may have further members that aren't given here. A pair of members is compared in the methods that have both. The methods disagree on it if two put it in opposite orders, each by more than any stated margin, and it's otherwise too close to tell if one is within that margin. Signs are counted likewise. A percentage is null where the mean size is within the margin. Agreement between methods doesn't show that they're right.", "quantities": [{"quantity": "the energy to take up the last ligand, in eV", "methods_and_checks": ["A model of a step in thermal atomic layer etching. Materials and reagents are varied systematically, so this pair needn't be a known or workable etch. Each value is the energy of its equation's right side less the left, so a large positive one is a very unfavourable step. What isn't in square brackets is a gas. Each gas is the one written molecule, though some would condense or form dimers, as those of Al and Ga do strongly. Plane-wave PAW DFT, with no zero-point terms. Learned potentials proposed the structures, r²SCAN+rVV10 converged them, and any other method is a single point on those. RPBE has no dispersion term, so can put a state that dispersion binds, as it does a large adsorbed molecule, far too high. This sort of step hasn't been checked against measurements on surfaces. With two or more ligands on the atom, one search alone can miss a far lower form. "], "members": [{"member": "1", "note": "[surface] + CO → [Co with 1 CO]. In r²SCAN+rVV10 another spin of the surface lies within 0.3 eV, which the other methods didn't calculate and may prefer. HSE06-D3(BJ) is less sure here.", "r²SCAN+rVV10": -0.63, "HSE06-D3(BJ)": -0.41, "rev-vdW-DF2": -0.68, "RPBE": -0.29, "ωB97M-V": -0.3}, {"member": "2", "note": "[Co with 1 CO] + CO → [Co with 2 CO]. In r²SCAN+rVV10 another spin of the surface lies within 0.3 eV, which the other methods didn't calculate and may prefer. With 2 CO, a form with a ligand on a neighbouring atom may lie lower. The Co ion's spin changes, on which methods differ much. HSE06-D3(BJ) is less sure here.", "r²SCAN+rVV10": -0.14, "HSE06-D3(BJ)": 0.71, "rev-vdW-DF2": -0.9, "RPBE": -0.66, "ωB97M-V": 1.04}], "agreement": {"margin": 0.03, "all methods but RPBE": {"on_each_member's_sign": {"agree": 1, "disagree": 1}, "on_each_pair's_order": {"agree": 0, "disagree": 1}}, "all methods": {"on_each_member's_sign": {"agree": 1, "disagree": 1}, "on_each_pair's_order": {"agree": 0, "disagree": 1}}, "HSE06-D3(BJ) against r²SCAN+rVV10": {"on_each_member's_sign": {"agree": 1, "disagree": 1}, "on_each_pair's_order": {"agree": 1, "disagree": 0}, "mean_difference": 0.535, "mean_absolute_difference_as_percent_of_the_mean_size": 139.0, "mean_absolute_difference_in_changes_between_members_as_percent_of_their_mean_size": 128.6}, "rev-vdW-DF2 against r²SCAN+rVV10": {"on_each_member's_sign": {"agree": 2, "disagree": 0}, "on_each_pair's_order": {"agree": 0, "disagree": 1}, "mean_difference": -0.405, "mean_absolute_difference_as_percent_of_the_mean_size": 105.2, "mean_absolute_difference_in_changes_between_members_as_percent_of_their_mean_size": 144.9}, "ωB97M-V against r²SCAN+rVV10": {"on_each_member's_sign": {"agree": 1, "disagree": 1}, "on_each_pair's_order": {"agree": 1, "disagree": 0}, "mean_difference": 0.755, "mean_absolute_difference_as_percent_of_the_mean_size": 196.1, "mean_absolute_difference_in_changes_between_members_as_percent_of_their_mean_size": 173.5}, "RPBE against r²SCAN+rVV10": {"on_each_member's_sign": {"agree": 2, "disagree": 0}, "on_each_pair's_order": {"agree": 0, "disagree": 1}, "mean_difference": -0.09, "mean_absolute_difference_as_percent_of_the_mean_size": 111.7, "mean_absolute_difference_in_changes_between_members_as_percent_of_their_mean_size": 175.5}}}, {"quantity": "the energy for the atom to leave with its ligands, in eV", "methods_and_checks": ["A model of a step in thermal atomic layer etching. Materials and reagents are varied systematically, so this pair needn't be a known or workable etch. Each value is the energy of its equation's right side less the left, so a large positive one is a very unfavourable step. What isn't in square brackets is a gas. Each gas is the one written molecule, though some would condense or form dimers, as those of Al and Ga do strongly. Plane-wave PAW DFT, with no zero-point terms. Learned potentials proposed the structures, r²SCAN+rVV10 converged them, and any other method is a single point on those. RPBE has no dispersion term, so can put a state that dispersion binds, as it does a large adsorbed molecule, far too high. This sort of step hasn't been checked against measurements on surfaces. With two or more ligands on the atom, one search alone can miss a far lower form. "], "members": [{"member": "1", "note": "[Co with 1 CO] → [vacancy] + CoCl₂(CO). In r²SCAN+rVV10 another spin of the surface lies within 0.3 eV, which the other methods didn't calculate and may prefer. In r²SCAN+rVV10 another spin of CoCl₂(CO) lies within 0.3 eV, which the other methods didn't calculate and may prefer. The Co ion's spin changes, on which methods differ much. HSE06-D3(BJ) is less sure here.", "r²SCAN+rVV10": 2.69, "HSE06-D3(BJ)": 3.36, "rev-vdW-DF2": 1.61, "RPBE": 0.35, "ωB97M-V": 3.63}, {"member": "2", "note": "[Co with 2 CO] → [vacancy] + CoCl₂(CO)₂. With 2 CO, a form with a ligand on a neighbouring atom may lie lower. In r²SCAN+rVV10 another spin of the surface lies within 0.3 eV, which the other methods didn't calculate and may prefer. In r²SCAN+rVV10 another spin of CoCl₂(CO)₂ lies within 0.3 eV, which the other methods didn't calculate and may prefer. HSE06-D3(BJ) is less sure here.", "r²SCAN+rVV10": 1.66, "HSE06-D3(BJ)": 1.53, "rev-vdW-DF2": 1.37, "RPBE": 0.16, "ωB97M-V": 1.56}], "agreement": {"margin": 0.03, "all methods but RPBE": {"on_each_member's_sign": {"agree": 2, "disagree": 0}, "on_each_pair's_order": {"agree": 1, "disagree": 0}}, "all methods": {"on_each_member's_sign": {"agree": 2, "disagree": 0}, "on_each_pair's_order": {"agree": 1, "disagree": 0}}, "HSE06-D3(BJ) against r²SCAN+rVV10": {"on_each_member's_sign": {"agree": 2, "disagree": 0}, "on_each_pair's_order": {"agree": 1, "disagree": 0}, "mean_difference": 0.27, "mean_absolute_difference_as_percent_of_the_mean_size": 18.4, "mean_absolute_difference_in_changes_between_members_as_percent_of_their_mean_size": 77.7}, "rev-vdW-DF2 against r²SCAN+rVV10": {"on_each_member's_sign": {"agree": 2, "disagree": 0}, "on_each_pair's_order": {"agree": 1, "disagree": 0}, "mean_difference": -0.685, "mean_absolute_difference_as_percent_of_the_mean_size": 31.5, "mean_absolute_difference_in_changes_between_members_as_percent_of_their_mean_size": 76.7}, "ωB97M-V against r²SCAN+rVV10": {"on_each_member's_sign": {"agree": 2, "disagree": 0}, "on_each_pair's_order": {"agree": 1, "disagree": 0}, "mean_difference": 0.42, "mean_absolute_difference_as_percent_of_the_mean_size": 23.9, "mean_absolute_difference_in_changes_between_members_as_percent_of_their_mean_size": 101.0}, "RPBE against r²SCAN+rVV10": {"on_each_member's_sign": {"agree": 2, "disagree": 0}, "on_each_pair's_order": {"agree": 1, "disagree": 0}, "mean_difference": -1.92, "mean_absolute_difference_as_percent_of_the_mean_size": 88.3, "mean_absolute_difference_in_changes_between_members_as_percent_of_their_mean_size": 81.6}}}, {"quantity": "the energy of the whole removal from this site, in eV", "methods_and_checks": ["A model of a step in thermal atomic layer etching. Materials and reagents are varied systematically, so this pair needn't be a known or workable etch. Each value is the energy of its equation's right side less the left, so a large positive one is a very unfavourable step. What isn't in square brackets is a gas. Each gas is the one written molecule, though some would condense or form dimers, as those of Al and Ga do strongly. Plane-wave PAW DFT, with no zero-point terms. Learned potentials proposed the structures, r²SCAN+rVV10 converged them, and any other method is a single point on those. RPBE has no dispersion term, so can put a state that dispersion binds, as it does a large adsorbed molecule, far too high. This sort of step hasn't been checked against measurements on surfaces. With two or more ligands on the atom, one search alone can miss a far lower form. "], "members": [{"member": "1", "note": "[surface] + CO → [vacancy] + CoCl₂(CO). In r²SCAN+rVV10 another spin of CoCl₂(CO) lies within 0.3 eV, which the other methods didn't calculate and may prefer. The Co ion's spin changes, on which methods differ much. HSE06-D3(BJ) is less sure here.", "r²SCAN+rVV10": 2.06, "HSE06-D3(BJ)": 2.95, "rev-vdW-DF2": 0.93, "RPBE": 0.06, "ωB97M-V": 3.33}, {"member": "2", "note": "[surface] + 2 CO → [vacancy] + CoCl₂(CO)₂. In r²SCAN+rVV10 another spin of CoCl₂(CO)₂ lies within 0.3 eV, which the other methods didn't calculate and may prefer. The Co ion's spin changes, on which methods differ much. HSE06-D3(BJ) is less sure here.", "r²SCAN+rVV10": 0.89, "HSE06-D3(BJ)": 1.84, "rev-vdW-DF2": -0.21, "RPBE": -0.79, "ωB97M-V": 2.3}], "agreement": {"margin": 0.03, "all methods but RPBE": {"on_each_member's_sign": {"agree": 1, "disagree": 1}, "on_each_pair's_order": {"agree": 1, "disagree": 0}}, "all methods": {"on_each_member's_sign": {"agree": 1, "disagree": 1}, "on_each_pair's_order": {"agree": 1, "disagree": 0}}, "HSE06-D3(BJ) against r²SCAN+rVV10": {"on_each_member's_sign": {"agree": 2, "disagree": 0}, "on_each_pair's_order": {"agree": 1, "disagree": 0}, "mean_difference": 0.92, "mean_absolute_difference_as_percent_of_the_mean_size": 62.4, "mean_absolute_difference_in_changes_between_members_as_percent_of_their_mean_size": 5.1}, "rev-vdW-DF2 against r²SCAN+rVV10": {"on_each_member's_sign": {"agree": 1, "disagree": 1}, "on_each_pair's_order": {"agree": 1, "disagree": 0}, "mean_difference": -1.11, "mean_absolute_difference_as_percent_of_the_mean_size": 75.6, "mean_absolute_difference_in_changes_between_members_as_percent_of_their_mean_size": 2.6}, "ωB97M-V against r²SCAN+rVV10": {"on_each_member's_sign": {"agree": 2, "disagree": 0}, "on_each_pair's_order": {"agree": 1, "disagree": 0}, "mean_difference": 1.34, "mean_absolute_difference_as_percent_of_the_mean_size": 90.8, "mean_absolute_difference_in_changes_between_members_as_percent_of_their_mean_size": 12.0}, "RPBE against r²SCAN+rVV10": {"on_each_member's_sign": {"agree": 1, "disagree": 1}, "on_each_pair's_order": {"agree": 1, "disagree": 0}, "mean_difference": -1.84, "mean_absolute_difference_as_percent_of_the_mean_size": 124.7, "mean_absolute_difference_in_changes_between_members_as_percent_of_their_mean_size": 27.4}}}, {"quantity": "the energy of the whole removal from the bulk crystal, in eV", "methods_and_checks": ["A model of a step in thermal atomic layer etching. Materials and reagents are varied systematically, so this pair needn't be a known or workable etch. Each value is the energy of its equation's right side less the left, so a large positive one is a very unfavourable step. What isn't in square brackets is a gas. Each gas is the one written molecule, though some would condense or form dimers, as those of Al and Ga do strongly. Plane-wave PAW DFT, with no zero-point terms. Learned potentials proposed the structures, r²SCAN+rVV10 converged them, and any other method is a single point on those. RPBE has no dispersion term, so can put a state that dispersion binds, as it does a large adsorbed molecule, far too high. This sort of step hasn't been checked against measurements on surfaces. With two or more ligands on the atom, one search alone can miss a far lower form. "], "members": [{"member": "1", "note": "[Co's share of the crystal] + CO → CoCl₂(CO). In r²SCAN+rVV10 another spin of CoCl₂(CO) lies within 0.3 eV, which the other methods didn't calculate and may prefer. The Co ion's spin changes, on which methods differ much.", "r²SCAN+rVV10": 1.51, "HSE06-D3(BJ)": 2.28, "rev-vdW-DF2": 0.69, "RPBE": -0.05, "ωB97M-V": 2.6}, {"member": "2", "note": "[Co's share of the crystal] + 2 CO → CoCl₂(CO)₂. In r²SCAN+rVV10 another spin of CoCl₂(CO)₂ lies within 0.3 eV, which the other methods didn't calculate and may prefer. The Co ion's spin changes, on which methods differ much.", "r²SCAN+rVV10": 0.34, "HSE06-D3(BJ)": 1.16, "rev-vdW-DF2": -0.44, "RPBE": -0.9, "ωB97M-V": 1.57}], "agreement": {"margin": 0.03, "all methods but RPBE": {"on_each_member's_sign": {"agree": 1, "disagree": 1}, "on_each_pair's_order": {"agree": 1, "disagree": 0}}, "all methods": {"on_each_member's_sign": {"agree": 0, "disagree": 2}, "on_each_pair's_order": {"agree": 1, "disagree": 0}}, "HSE06-D3(BJ) against r²SCAN+rVV10": {"on_each_member's_sign": {"agree": 2, "disagree": 0}, "on_each_pair's_order": {"agree": 1, "disagree": 0}, "mean_difference": 0.795, "mean_absolute_difference_as_percent_of_the_mean_size": 85.9, "mean_absolute_difference_in_changes_between_members_as_percent_of_their_mean_size": 4.3}, "rev-vdW-DF2 against r²SCAN+rVV10": {"on_each_member's_sign": {"agree": 1, "disagree": 1}, "on_each_pair's_order": {"agree": 1, "disagree": 0}, "mean_difference": -0.8, "mean_absolute_difference_as_percent_of_the_mean_size": 86.5, "mean_absolute_difference_in_changes_between_members_as_percent_of_their_mean_size": 3.4}, "ωB97M-V against r²SCAN+rVV10": {"on_each_member's_sign": {"agree": 2, "disagree": 0}, "on_each_pair's_order": {"agree": 1, "disagree": 0}, "mean_difference": 1.16, "mean_absolute_difference_as_percent_of_the_mean_size": 125.4, "mean_absolute_difference_in_changes_between_members_as_percent_of_their_mean_size": 12.0}, "RPBE against r²SCAN+rVV10": {"on_each_member's_sign": {"agree": 0, "disagree": 2}, "on_each_pair's_order": {"agree": 1, "disagree": 0}, "mean_difference": -1.4, "mean_absolute_difference_as_percent_of_the_mean_size": 151.4, "mean_absolute_difference_in_changes_between_members_as_percent_of_their_mean_size": 27.4}}}]}